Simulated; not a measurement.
{"formula": "LiBa3TcO6", "space_group": "C2/c", "property": "effective masses", "method": {"name": "r²SCAN without spin–orbit coupling or phonons, as the bare bands' conductivity masses, averaged over each edge's carriers at 300 K", "program": "The DFT code and BoltzTraP2 26.3.1"}, "notes": ["A carrier's mass is the harmonic mean over directions.", "The distance to the next band is the least at one k-point, among the states within 0.1 eV of the edge.", "A density-of-states mass is that of one band with both spins which would hold as many carriers.", "The moments are held in their order, which a real crystal may have lost at 300 K. Another order, even of nearly the same energy, can halve or double a heavy mass.", "Coordinates of k are in the reciprocal axes of the conventional cell.", "The remaining notes are on the crystal's structure and ground state.", "r²SCAN can choose the wrong magnetic order, or give one to a crystal that really has none."], "caution": "Some of these results are doubtful; see the notes after them.", "values": {"electron_mass_mₑ": 4.7, "electron_masses_by_direction_mₑ": {"at 5° from [10−1]": 3.1, "at 14° from [101]": 4.7, "along b": 10}, "electron_density_of_states_mass_mₑ": 2.9, "effective_density_of_conduction_states_at_300_K_per_cm3": 1.2e+20, "conduction_bottom_at": "zone-boundary point k = (0, 1, 0)", "distance_to_the_next_conduction_band_of_its_spin_eV": 0.05, "distance_to_the_conduction_bottom_of_the_other_spin_eV": 0.72, "hole_mass_mₑ": 3.6, "hole_masses_by_direction_mₑ": {"at 19° from the normal to the bc plane": 2.0, "along b": 5.6, "at 19° from c": 6.0}, "hole_density_of_states_mass_mₑ": 2.2, "effective_density_of_valence_states_at_300_K_per_cm3": 8.2e+19, "valence_top_at": "zone-boundary point k = (0, 1, 0)", "distance_to_the_next_valence_band_of_its_spin_eV": 0.1, "distance_to_the_valence_top_of_the_other_spin_eV": 1.62}, "structure": {"cell": {"a": 9.764, "b": 10.202, "c": 6.924, "beta": 95.08}, "sites": [["Li", "4e", 0, 0.7392, 0.25], ["Ba", "4e", 0, 0.1074, 0.25], ["Ba", "8f", 0.1742, 0.4289, 0.3917], ["Tc", "4c", 0.25, 0.25, 0], ["O", "8f", 0.067, 0.3399, 0.0325], ["O", "8f", 0.1428, 0.0951, 0.9136], ["O", "8f", 0.2347, 0.3136, 0.7334]], "relaxed_in": "r²SCAN", "starting_structure": "a guess, made by putting other elements into another crystal's structure, and relaxing or resizing it with learned potentials"}, "ground_state": {"method": "r²SCAN", "program": "dft", "energy_above_hull_meV_per_atom": 4, "magnetic_order": "ferromagnetic", "kind_of_order_is_decided_in_this_method": false}, "notes_on_the_results": {"notes": ["The gap of these bands, 0.16 eV, is well under HSE06's, 1.46, but HSE06 can overstate the gaps of such compounds, so either may be the nearer.", "The real crystal may be a metal, without these band edges.", "The remaining notes are on the crystal's structure and ground state.", "The crystal's relaxation began in space group R-3c with 22 atoms in the primitive cell, and didn't keep that symmetry.", "Without a U, the gap in r²SCAN of a compound with moments on an open d shell can be several times too narrow."], "on_the_method": {"known_error": "We have no test on magnets or on bands as narrow as its electrons' and holes', whose masses depend strongly on the functional, and whose real carriers often hop as small polarons."}}, "run_times": {"this_property": ["r²SCAN single point with band energies, 5 runs (22 atoms, 120 k-points, spin-polarised): from 18 s (bands at 52 k-points) to 71 s (bands at 278 k-points) on 16 vCPUs, summing to 3.4 min.", "BoltzTraP2, band interpolation and Boltzmann transport (22 atoms, 6 bands, 375 irreducible k-points): 4 s on 4 vCPUs (AMD EPYC).", "Together these used 55 vCPU-minutes."]}}